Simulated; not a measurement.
{"material": "P2₁/c NdSe₂(100) on Fm-3m PrN(100)", "family": "junctions of semiconductors and insulators", "design": {"substrate": "PrN", "film": "NdSe2", "fit": 1}, "method": "One abrupt interface between two stoichiometric slabs in vacuum, at 0 K, with the film strained to the substrate. Indices are on the axes of each space group's standard setting. Each crystal was relaxed beforehand in r²SCAN+rVV10 in VASP. The learned potential PET-MAD ranked its faces and endings, and with D3 chose the arrangement, and but for magnetic metals and some other magnets set the film's thinning and inner displacements and each slab's far face, which DFT holds as they are. r²SCAN+rVV10 in our DFT code (PAW, 480 eV, dipole correction) relaxed up to 6 Å on each side of the interface, and the same atoms of each slab alone, for up to three pairs of endings. The values are those of the pair with the highest work of separation less the cost of its two cuts, which is the potential's less what the bare slabs gain in DFT. Band edges are those of the unstrained bulk crystals in HSE06, plus any spin–orbit shift from r²SCAN in VASP, lined up by the atoms' potentials in each slab's middle, and followed to the interface along any field there.", "check_against_measurements": {"summary": "The valence offsets were compared with published measurements on 103 pairs, whatever face was measured, and the conduction offsets on 40, many of them derived from measured gaps. They were 0.91 and 0.93 eV off (root mean square). Half of the valence offsets were within 0.38 eV, but 19 missed by over 1 eV, and the worst by 3.9 eV. Sorted afterwards, those with a face that is said to be made neutral by a partly filled plane, or with a warning of a field, did no better than predicting no change, and those with a gap of over 6 eV were about 1.2 eV off. The work and the dipole are unchecked. About a fifth of the library was added after this comparison: most of its magnets, ordered alloys and semimetals, every crystal of over 24 atoms, and those with Pr, Nd or a noble gas.", "properties": {"valence offset": {"bar": "missed, with a mean error in a change of 0.92 eV, against a bar of 0.35 and 1.76 for predicting no change", "least_change_taken_as_resolved": "0.95 eV"}, "conduction offset": {"bar": "missed, with a mean error in a change of 0.70 eV, against a bar of 0.35 and 1.42 for predicting no change", "least_change_taken_as_resolved": "0.95 eV"}}}, "warnings": ["The 4f electrons of Pr and Nd are held in the core, as for a trivalent atom, by pslibrary's PAW files with an added f projector that was set by agreement with VASP.", "In real PrN, 4f levels can lie inside this gap, which may then be narrower, and neither code has them.", "In real NdSe₂, 4f levels can lie inside this gap, which may then be narrower, and neither code has them.", "Nothing tests how far the two crystals would react in time, or whether this interface could be grown. Other faces, endings or oxygen contents can give very different values."], "caution": "Some of these results are doubtful; see the notes after them.", "substrate": {"formula": "PrN", "space_group": "Fm-3m", "lattice_lengths_A": [5.202, 5.202, 5.202], "face": "(100)", "cells_in_the_ending": 1, "outer_planes_before_relaxing": "PrN, PrN at 2.6 Å", "on_the_relaxed_bare_face": "each element's outermost atom lies at a depth of 0.0 Å for Pr and 0.1 Å for N", "hse06_gap_eV": 0.42, "r2scan_rvv10_gap_without_spin_orbit_coupling_eV": 0.06, "spin_orbit_coupling_included": true, "bare_ionisation_energy_eV": 3.54, "bare_electron_affinity_eV": 3.12}, "film": {"formula": "NdSe2", "space_group": "P2_1/c", "lattice_lengths_A": [8.487, 4.184, 8.402], "face": "(100)", "cells_in_the_ending": 1, "outer_planes_before_relaxing": "Se₂, Nd₂ at 0.8 Å", "on_the_relaxed_bare_face": "each element's outermost atom lies at a depth of 0.0 Å for Se and 0.9 Å for Nd", "note": "The lattice lengths are the unstrained crystal's, and the bare levels the strained film's.", "hse06_gap_eV": 0.44, "r2scan_rvv10_gap_without_spin_orbit_coupling_eV": 0.17, "spin_orbit_coupling_included": true, "bare_ionisation_energy_eV": 5.38, "bare_electron_affinity_eV": 4.94}, "fit": "2 cells of NdSe₂(100) on 5 of PrN(100), with [001] along [01-3], in 67.7 Å² and 162 atoms; the film is strained by −1.7% and −2.1% in the plane and +1.5% along its normal", "values": {"valence_offset_eV": -0.23, "conduction_offset_eV": -0.2, "work_of_separation_J_per_m2": 0.58, "shortest_distance_across_A": 3.14, "interface_dipole_eV": 1.61, "alignment": "staggered (type II), with the lower conduction edge in NdSe₂ and the higher valence edge in PrN"}, "standard_errors": {"valence_offset_eV": 0.2, "conduction_offset_eV": 0.2, "interface_dipole_eV": 0.2}, "definitions": {"valence_offset_eV": "The film's valence edge less the substrate's.", "conduction_offset_eV": "The film's conduction edge less the substrate's.", "work_of_separation_J_per_m2": "The energy to part the interface into two relaxed slabs, with the film still strained.", "shortest_distance_across_A": "The shortest distance between an atom of the substrate and one of the film.", "interface_dipole_eV": "How far joining raises the film's levels against the substrate's, from where a common vacuum level puts them.", "standard_errors": "Rough allowances for tied endings, a field in a slab, charge in r²SCAN's bands or a semimetal's gap on the k-mesh. They aren't statistical, and leave out the method's own error."}, "search": ["the learned potential PET-MAD, with D3's dispersion, relaxed 32 placings, and has a work of separation of 0.87 J/m² for this one", "PrN ends, before relaxing and in one cell of its face, in PrN, PrN at 2.6 Å", "NdSe₂ ends, before relaxing and in one cell of its face, in Se₂, Nd₂ at 0.8 Å", "the potential has no spin, and was given La in place of Pr and La in place of Nd"], "other_endings": [], "bonding": "shortest distance across 3.14 Å (Se–Pr, the film's atom first); contacts within 1.17 times their covalent radii and 0.7 Å of both atoms' shortest: Se–Pr 7.4 per nm² at 3.14–3.66 Å, Nd–Pr 1.5 per nm² at 4.29 Å", "structure": {"cell_A": [[3.679, 7.357, 0.0], [-7.357, 3.679, 0.0], [0.0, 0.0, 61.44]], "symbols": "Pr N Pr N Pr N Pr N Pr N Pr N Pr N Pr N Pr N Pr N Pr N Pr N Pr N Pr N Pr N Pr N Pr N Pr N Pr N Pr N Pr N Pr N Pr N Pr N Pr N Pr N Pr N Pr N Pr N Pr N Pr N Pr N Pr N Pr N Pr N Pr N Pr N Pr N Pr N Pr N Pr N Pr N Pr N Pr N Pr N Se Se Nd Nd Se Se Se Se Nd Nd Se Se Se Se Nd Nd Se Se Se Se Nd Nd Se Se Se Se Nd Nd Se Se Se Se Nd Nd Se Se Se Se Nd Nd Se Se Se Se Nd Nd Se Se Se Se Nd Nd Se Se Se Se Nd Nd Se Se Se Se Nd Nd Se Se Se Se Nd Nd Se Se", "substrate_atoms": 90, "positions_from_the_learned_potential_A": [[-3.68, 3.68, 6.82], [-1.84, 5.51, 6.93], [-1.84, 5.52, 9.39], [-3.68, 3.68, 9.3], [-0.0, 7.36, 12.02], [-1.84, 5.52, 12.02], [-1.84, 5.52, 14.62], [-3.68, 7.36, 14.62], [-3.68, 3.68, 17.22], [-1.84, 5.52, 17.22], [-1.84, 5.52, 19.82], [-0.0, 3.68, 19.82], [-3.68, 3.68, 22.42], [-1.84, 5.52, 22.42], [-1.84, 5.51, 25.07], [-3.68, 3.68, 25.03], [-3.67, 3.68, 27.71], [-1.77, 5.4, 27.49], [-3.68, 7.36, 6.82], [-1.84, 9.19, 6.93], [-1.84, 9.2, 9.39], [-3.68, 7.36, 9.3], [-3.68, 3.68, 12.02], [-1.84, 9.2, 12.02], [-1.84, 9.2, 14.62], [-3.68, 11.04, 14.62], [-3.68, 7.36, 17.22], [-1.84, 9.2, 17.22], [-1.84, 9.2, 19.82], [-0.0, 7.36, 19.82], [-3.68, 7.36, 22.42], [-1.84, 9.2, 22.42], [-1.84, 9.2, 25.08], [-3.65, 7.37, 25.1], [-3.66, 7.4, 27.69], [-1.95, 9.31, 27.49], [-7.36, 3.68, 6.82], [-5.52, 5.51, 6.93], [-5.52, 5.52, 9.39], [-0.0, 0.0, 9.3], [-3.68, 7.36, 12.02], [-5.52, 5.52, 12.02], [-5.52, 5.52, 14.62], [0.0, 3.68, 14.62], [0.0, 0.0, 17.22], [-5.52, 5.52, 17.22], [-5.52, 5.52, 19.82], [-3.68, 3.68, 19.82], [0.0, 0.0, 22.42], [-5.52, 5.52, 22.42], [-5.51, 5.51, 25.08], [-0.01, 0.02, 25.1], [3.63, 7.36, 27.68], [-5.41, 5.62, 27.48], [0.0, 3.68, 6.82], [1.84, 5.51, 6.93], [1.84, 5.52, 9.39], [-0.0, 3.68, 9.3], [3.68, 7.36, 12.02], [1.84, 5.52, 12.02], [1.84, 5.52, 14.62], [0.0, 7.36, 14.62], [-0.0, 3.68, 17.22], [1.84, 5.52, 17.22], [1.84, 5.52, 19.82], [-3.68, 7.36, 19.82], [-0.0, 3.68, 22.42], [1.84, 5.52, 22.42], [1.84, 5.51, 25.03], [0.0, 3.65, 25.1], [0.05, 3.67, 27.68], [1.82, 5.52, 27.38], [0.0, 7.36, 6.82], [-1.84, 1.83, 6.93], [-1.84, 1.84, 9.39], [-0.0, 7.36, 9.3], [-0.0, 3.68, 12.02], [-1.84, 1.84, 12.02], [-1.84, 1.84, 14.62], [-3.68, 3.68, 14.62], [-0.0, 7.36, 17.22], [-1.84, 1.84, 17.22], [-1.84, 1.84, 19.82], [-0.0, 0.0, 19.82], [-0.0, 7.36, 22.42], [-1.84, 1.84, 22.42], [-1.85, 1.84, 25.07], [-0.03, 7.35, 25.09], [-0.01, 7.31, 27.68], [-1.96, 1.74, 27.49], [1.02, 8.26, 54.62], [-0.87, 4.61, 54.62], [2.01, 5.49, 53.7], [-0.0, 1.89, 53.7], [0.27, 6.27, 51.33], [-2.01, 2.81, 51.33], [0.79, 3.83, 51.31], [3.08, 7.28, 51.31], [-0.94, 4.62, 48.92], [1.08, 8.21, 48.92], [0.05, 1.84, 48.09], [1.93, 5.5, 48.09], [1.02, 8.26, 45.85], [-0.86, 4.6, 45.85], [2.01, 5.48, 45.02], [-0.0, 1.88, 45.02], [0.29, 6.28, 42.68], [-2.01, 2.82, 42.68], [0.78, 3.83, 42.65], [3.09, 7.28, 42.65], [-0.94, 4.63, 40.31], [1.08, 8.22, 40.31], [0.06, 1.85, 39.47], [1.94, 5.51, 39.48], [1.02, 8.27, 37.24], [-0.85, 4.61, 37.24], [2.02, 5.49, 36.41], [0.0, 1.9, 36.41], [0.3, 6.3, 34.0], [-1.99, 2.84, 34.01], [0.81, 3.83, 33.98], [3.07, 7.29, 33.98], [-0.94, 4.65, 31.71], [1.11, 8.22, 31.7], [0.05, 1.86, 30.62], [1.98, 5.49, 30.55], [-2.66, 10.1, 54.62], [-4.55, 6.45, 54.62], [-1.67, 7.33, 53.7], [-3.68, 3.73, 53.7], [-3.4, 8.11, 51.33], [-5.69, 4.65, 51.33], [-2.89, 5.67, 51.31], [-0.6, 9.12, 51.31], [-4.62, 6.46, 48.92], [-2.6, 10.05, 48.92], [-3.62, 3.67, 48.09], [-1.75, 7.34, 48.09], [-2.66, 10.1, 45.85], [-4.54, 6.44, 45.85], [-1.67, 7.32, 45.02], [-3.68, 3.72, 45.02], [-3.39, 8.12, 42.68], [-5.69, 4.66, 42.68], [-2.89, 5.67, 42.65], [-0.59, 9.12, 42.65], [-4.61, 6.47, 40.31], [-2.6, 10.06, 40.31], [-3.62, 3.69, 39.47], [-1.74, 7.35, 39.48], [-2.66, 10.11, 37.24], [-4.53, 6.45, 37.24], [-1.66, 7.33, 36.41], [-3.68, 3.74, 36.41], [-3.39, 8.12, 34.01], [-5.69, 4.66, 34.01], [-2.86, 5.66, 33.99], [-0.59, 9.12, 33.99], [-4.64, 6.45, 31.72], [-2.6, 10.02, 31.71], [-3.63, 3.69, 30.8], [-1.71, 7.34, 30.62]], "relaxed_positions_A": [[-3.68, 3.68, 6.82], [-1.84, 5.51, 6.93], [-1.84, 5.52, 9.39], [-3.68, 3.68, 9.3], [0.0, 7.36, 12.02], [-1.84, 5.52, 12.02], [-1.84, 5.52, 14.62], [-3.68, 7.36, 14.62], [-3.68, 3.68, 17.22], [-1.84, 5.52, 17.22], [-1.84, 5.52, 19.82], [0.0, 3.68, 19.82], [-3.68, 3.68, 22.42], [-1.84, 5.52, 22.42], [-1.85, 5.51, 25.05], [-3.68, 3.68, 25.03], [-3.68, 3.68, 27.63], [-1.79, 5.44, 27.46], [-3.68, 7.36, 6.82], [-1.84, 9.19, 6.93], [-1.84, 9.2, 9.39], [-3.68, 7.36, 9.3], [-3.68, 3.68, 12.02], [-1.84, 9.2, 12.02], [-1.84, 9.2, 14.62], [-3.68, 11.04, 14.62], [-3.68, 7.36, 17.22], [-1.84, 9.2, 17.22], [-1.84, 9.2, 19.82], [0.0, 7.36, 19.82], [-3.68, 7.36, 22.42], [-1.84, 9.2, 22.42], [-1.83, 9.2, 25.05], [-3.67, 7.36, 25.09], [-3.68, 7.39, 27.59], [-1.92, 9.28, 27.48], [-7.36, 3.68, 6.82], [-5.52, 5.51, 6.93], [-5.52, 5.52, 9.39], [-0.0, 0.0, 9.3], [-3.68, 7.36, 12.02], [-5.52, 5.52, 12.02], [-5.52, 5.52, 14.62], [0.0, 3.68, 14.62], [0.0, 0.0, 17.22], [-5.52, 5.52, 17.22], [-5.52, 5.52, 19.82], [-3.68, 3.68, 19.82], [0.0, 0.0, 22.42], [-5.52, 5.52, 22.42], [-5.52, 5.51, 25.05], [-0.01, 0.01, 25.09], [3.64, 7.36, 27.6], [-5.44, 5.58, 27.47], [0.0, 3.68, 6.82], [1.84, 5.51, 6.93], [1.84, 5.52, 9.39], [-0.0, 3.68, 9.3], [3.68, 7.36, 12.02], [1.84, 5.52, 12.02], [1.84, 5.52, 14.62], [0.0, 7.36, 14.62], [0.0, 3.68, 17.22], [1.84, 5.52, 17.22], [1.84, 5.52, 19.82], [-3.68, 7.36, 19.82], [0.0, 3.68, 22.42], [1.84, 5.52, 22.42], [1.84, 5.52, 25.02], [-0.0, 3.66, 25.09], [0.03, 3.67, 27.58], [1.81, 5.52, 27.39], [0.0, 7.36, 6.82], [-1.84, 1.83, 6.93], [-1.84, 1.84, 9.39], [-0.0, 7.36, 9.3], [0.0, 3.68, 12.02], [-1.84, 1.84, 12.02], [-1.84, 1.84, 14.62], [-3.68, 3.68, 14.62], [0.0, 7.36, 17.22], [-1.84, 1.84, 17.22], [-1.84, 1.84, 19.82], [0.0, 0.0, 19.82], [0.0, 7.36, 22.42], [-1.84, 1.84, 22.42], [-1.85, 1.85, 25.05], [-0.02, 7.36, 25.08], [-0.01, 7.32, 27.59], [-1.93, 1.77, 27.47], [1.04, 8.26, 54.49], [-0.85, 4.6, 54.49], [2.03, 5.48, 53.57], [0.02, 1.89, 53.57], [0.3, 6.27, 51.2], [-1.99, 2.81, 51.2], [0.81, 3.82, 51.18], [3.1, 7.27, 51.18], [-0.92, 4.61, 48.8], [1.1, 8.2, 48.79], [0.08, 1.83, 47.96], [1.95, 5.49, 47.96], [1.04, 8.25, 45.72], [-0.84, 4.59, 45.72], [2.03, 5.47, 44.89], [0.02, 1.88, 44.89], [0.31, 6.27, 42.55], [-1.99, 2.82, 42.55], [0.81, 3.82, 42.52], [3.11, 7.28, 42.52], [-0.91, 4.62, 40.18], [1.1, 8.22, 40.18], [0.08, 1.84, 39.35], [1.96, 5.5, 39.35], [1.04, 8.27, 37.11], [-0.83, 4.61, 37.11], [2.04, 5.49, 36.28], [0.02, 1.89, 36.28], [0.32, 6.3, 33.94], [-1.97, 2.84, 33.96], [0.81, 3.84, 33.92], [3.1, 7.28, 33.91], [-0.93, 4.65, 31.66], [1.14, 8.23, 31.65], [0.07, 1.88, 30.66], [2.02, 5.5, 30.68], [-2.64, 10.09, 54.49], [-4.52, 6.44, 54.49], [-1.65, 7.32, 53.57], [-3.66, 3.73, 53.57], [-3.38, 8.11, 51.2], [-5.67, 4.65, 51.2], [-2.87, 5.66, 51.18], [-0.57, 9.11, 51.18], [-4.6, 6.45, 48.8], [-2.58, 10.04, 48.79], [-3.6, 3.67, 47.96], [-1.73, 7.33, 47.96], [-2.64, 10.09, 45.72], [-4.52, 6.43, 45.72], [-1.65, 7.31, 44.89], [-3.66, 3.72, 44.89], [-3.37, 8.11, 42.55], [-5.67, 4.66, 42.55], [-2.87, 5.66, 42.52], [-0.56, 9.12, 42.52], [-4.59, 6.46, 40.18], [-2.57, 10.06, 40.18], [-3.6, 3.68, 39.35], [-1.72, 7.34, 39.35], [-2.63, 10.11, 37.11], [-4.51, 6.45, 37.11], [-1.64, 7.33, 36.28], [-3.65, 3.73, 36.28], [-3.37, 8.12, 33.95], [-5.67, 4.66, 33.95], [-2.85, 5.67, 33.92], [-0.55, 9.12, 33.92], [-4.63, 6.46, 31.67], [-2.55, 10.01, 31.66], [-3.6, 3.7, 30.77], [-1.68, 7.34, 30.66]], "largest_force_eV_per_A": 0.028}, "notes_on_the_results": {"warnings": ["The slab of PrN carries a field, by which its levels are put 0.17 eV higher at the interface than in its middle. The values are less sure for that.", "r²SCAN all but closes PrN's gap, so its edges are less sure.", "Alone, the slab of NdSe₂ carries a field, by which its bare levels were moved 0.12 eV.", "In r²SCAN's narrower gaps the two crystals' bands overlap, so charge that passes between them may make the offsets too small."]}, "run_times": ["structure search with the learned potential PET-MAD and D3 (162 atoms): 224 s on 16 vCPUs (AMD EPYC).", "r²SCAN+rVV10 potentials and edges of a bulk crystal in our DFT code, 2 runs (2 to 12 atoms): 4 to 17 s each on 16 vCPUs (AMD EPYC).", "HSE06 band edges of a bulk crystal in our DFT code, 2 runs (2 to 12 atoms): 28 to 132 s each on 16 vCPUs (AMD EPYC, Intel Xeon).", "r²SCAN+rVV10 relaxation of a slab in our DFT code, 3 runs (72 to 162 atoms): 126 to 1,029 s each on 16 vCPUs (Intel Xeon).", "r²SCAN+rVV10 single point of a slab in our DFT code, 3 runs (72 to 162 atoms): 128 to 1,035 s each on 16 vCPUs (Intel Xeon)."]}